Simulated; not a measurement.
{"formula": "Sr2Nb2O7", "space_group": "Cmcm", "property": "Raman spectrum", "method": {"name": "harmonic modes at Γ, from force constants, Born charges and Raman tensors by perturbation theory in r²SCAN, with Placzek's formula for a powder's areas at 532 nm and 300 K, off resonance", "program": "The DFT code, with our own scripts for the modes, their symmetries and their areas", "known_error": "In our tests on 40 insulators, half of 110 measured Raman lines were met within 1.4%, and nine in ten within 7%; none of those crystals had an imaginary mode at Γ."}, "notes": ["Strongest means of largest area. Widths aren't calculated, and a narrow line may stand taller.", "Only a few kinds of bond are examined in naming a mode's motion, so it may also stretch others.", "Wavevectors q are in the reciprocal axes of the conventional cell.", "The remaining notes are on the crystal's structure and ground state.", "The gap in r²SCAN is typically 20 to 30% too narrow, by our tests."], "caution": "Some of these results are doubtful; see the notes after them.", "values": {"lines_allowed_by_symmetry": 30, "strongest_line_cm-1": null, "strongest_line_percent_of_area": null, "strongest_line_efficiency_1e-9_per_cm_per_sr": null, "total_efficiency_1e-9_per_cm_per_sr": null, "lines": [{"frequency_cm-1": 33, "symmetry": "B1g", "area_percent_of_strongest": null, "kinetic_energy_and_motion": "Nb 91%"}, {"frequency_cm-1": 66, "symmetry": "B3g", "area_percent_of_strongest": null, "kinetic_energy_and_motion": "Sr 49%, Nb 38%"}, {"frequency_cm-1": 76, "symmetry": "B1g", "area_percent_of_strongest": null, "kinetic_energy_and_motion": "Nb 69%, Sr 30%"}, {"frequency_cm-1": 92, "symmetry": "B3g", "area_percent_of_strongest": null, "kinetic_energy_and_motion": "Sr 61%, Nb 26%"}, {"frequency_cm-1": 103, "symmetry": "Ag", "area_percent_of_strongest": null, "kinetic_energy_and_motion": "Sr 82%"}, {"frequency_cm-1": 117, "symmetry": "B1g", "area_percent_of_strongest": null, "kinetic_energy_and_motion": "Sr 66%, Nb 33%"}, {"frequency_cm-1": 120, "symmetry": "Ag", "area_percent_of_strongest": null, "kinetic_energy_and_motion": "Sr 92%"}, {"frequency_cm-1": 127, "symmetry": "B1g", "area_percent_of_strongest": null, "kinetic_energy_and_motion": "Sr 77%, O 17%"}, {"frequency_cm-1": 137, "symmetry": "B3g", "area_percent_of_strongest": null, "kinetic_energy_and_motion": "Sr 44%, O 44%"}, {"frequency_cm-1": 158, "symmetry": "B3g", "area_percent_of_strongest": null, "kinetic_energy_and_motion": "O 68%, Sr 23%"}, {"frequency_cm-1": 164, "symmetry": "Ag", "area_percent_of_strongest": null, "kinetic_energy_and_motion": "Nb 56%, O 28%, Sr 16%"}, {"frequency_cm-1": 202, "symmetry": "B1g", "area_percent_of_strongest": null, "kinetic_energy_and_motion": "O 86%"}, {"frequency_cm-1": 218, "symmetry": "B3g", "area_percent_of_strongest": null, "kinetic_energy_and_motion": "O 78%, Nb 20%"}, {"frequency_cm-1": 231, "symmetry": "Ag", "area_percent_of_strongest": null, "kinetic_energy_and_motion": "O 50%, Nb 45%"}, {"frequency_cm-1": 243, "symmetry": "B3g", "area_percent_of_strongest": null, "kinetic_energy_and_motion": "O 84%"}, {"frequency_cm-1": 265, "symmetry": "B2g", "area_percent_of_strongest": null, "kinetic_energy_and_motion": "O 100%"}, {"frequency_cm-1": 295, "symmetry": "B3g", "area_percent_of_strongest": null, "kinetic_energy_and_motion": "O 73%, Nb 22%"}, {"frequency_cm-1": 315, "symmetry": "Ag", "area_percent_of_strongest": null, "kinetic_energy_and_motion": "O 97%"}, {"frequency_cm-1": 340, "symmetry": "B1g", "area_percent_of_strongest": null, "kinetic_energy_and_motion": "O 95%"}, {"frequency_cm-1": 354, "symmetry": "B2g", "area_percent_of_strongest": null, "kinetic_energy_and_motion": "O 100%"}, {"frequency_cm-1": 368, "symmetry": "Ag", "area_percent_of_strongest": null, "kinetic_energy_and_motion": "O 77%, Nb 22%"}, {"frequency_cm-1": 393, "symmetry": "B3g", "area_percent_of_strongest": null, "kinetic_energy_and_motion": "O 51%, Nb 44%"}, {"frequency_cm-1": 428, "symmetry": "Ag", "area_percent_of_strongest": null, "kinetic_energy_and_motion": "O 83%, Nb 16%"}, {"frequency_cm-1": 448, "symmetry": "Ag", "area_percent_of_strongest": null, "kinetic_energy_and_motion": "O 79%, Nb 21%"}, {"frequency_cm-1": 497, "symmetry": "B1g", "area_percent_of_strongest": null, "kinetic_energy_and_motion": "O 100%; stretches Nb–O"}, {"frequency_cm-1": 528, "symmetry": "B1g", "area_percent_of_strongest": null, "kinetic_energy_and_motion": "O 100%; stretches Nb–O"}, {"frequency_cm-1": 598, "symmetry": "B3g", "area_percent_of_strongest": null, "kinetic_energy_and_motion": "O 92%; stretches Nb–O"}, {"frequency_cm-1": 701, "symmetry": "B3g", "area_percent_of_strongest": null, "kinetic_energy_and_motion": "O 85%; stretches Nb–O"}, {"frequency_cm-1": 833, "symmetry": "Ag", "area_percent_of_strongest": null, "kinetic_energy_and_motion": "O 87%; stretches Nb–O"}, {"frequency_cm-1": 854, "symmetry": "Ag", "area_percent_of_strongest": null, "kinetic_energy_and_motion": "O 95%; stretches Nb–O"}], "optical_modes_by_where_symmetry_allows_them": {"Raman": "10Ag + 8B1g + 2B2g + 10B3g", "infrared": "11B1u + 11B2u + 8B3u", "neither Raman nor infrared": "3Au"}, "mean_electronic_permittivity": 4.51}, "structure": {"cell": {"a": 3.968, "b": 27.192, "c": 5.706}, "sites": [["Sr", "4c", 0, 0.2881, 0.25], ["Sr", "4c", 0, 0.5528, 0.25], ["Nb", "4c", 0, 0.1608, 0.25], ["Nb", "4c", 0, 0.9444, 0.25], ["O", "4a", 0, 0, 0], ["O", "4c", 0, 0.4528, 0.25], ["O", "4c", 0, 0.6504, 0.25], ["O", "8f", 0, 0.0997, 0.0071], ["O", "8f", 0, 0.2072, 0.0117]], "relaxed_in": "r²SCAN", "starting_structure": "a guess, made by putting other elements into another crystal's structure, and relaxing or resizing it with learned potentials"}, "ground_state": {"method": "r²SCAN", "program": "dft", "energy_above_hull_meV_per_atom": 6, "magnetic_order": "none"}, "notes_on_the_results": {"notes": ["Its lines under 50 cm⁻¹ aren't counted among the strongest, in the shares or in the efficiencies. They lie close to the laser's own line, and their areas go nearly as the inverse square of an unsure frequency. As calculated, and in percent of the strongest line above 50 cm⁻¹, the area is 511 at 33 cm⁻¹.", "By the unsettled areas, the line of largest area above 50 cm⁻¹, at 833 cm⁻¹ and of symmetry Ag, has an efficiency of 481 × 10⁻⁹ per cm and steradian, and 27% of the area of all the lines above 50 cm⁻¹. Together, they have 1770 × 10⁻⁹ per cm and steradian.", "No strongest line or area counts as a value, since the structure is unstable as calculated.", "In the vibration at 833 cm⁻¹, with the largest move of an atom taken as 0.1 Å, the first-order changes of length include −0.08 to +0.12 Å for Nb–O (1.85 to 2.16 Å long, and changing most at 1.85) and −0.05 to +0.01 Å for Sr–O (2.49 to 2.86 Å long, and changing most at 2.49).", "For the three strongest lines above 50 cm⁻¹ by the unsettled areas, the sites with at least 15% of the kinetic energy are: O5 (61%) and O4 (26%) in the Ag line at 833 cm⁻¹; O4 (62%) in the B1g line at 202 cm⁻¹; O4 (69%) and O5 (20%) in the B3g line at 598 cm⁻¹. An element's sites are numbered in the structure's order.", "With a least direct gap of only 2.85 eV in r²SCAN, the Raman strengths are rough, and in our test a gap of 1.2 eV gave ZnO the wrong strongest line. They grow fast as a gap narrows, so any error in the gap shows in them, and a laser of 2.33 eV that is near the real gap, or above it, gives other strengths, by resonance.", "An imaginary frequency means that in r²SCAN the crystal would distort along that vibration. Moving the atoms along the vibration at 61i cm⁻¹ would lower the space group to Cmc2_1.", "An imaginary mode, B1u at 61i cm⁻¹, isn't Raman-active, and so isn't among the lines.", "Its harmonic spectrum, by frozen waves, has a mode of 84i cm⁻¹ at q = (1/2, 1/2, 0), so the crystal may distort at 0 K, and all of this is for the undistorted structure.", "The remaining notes are on the crystal's structure and ground state.", "The crystal lies 6 meV per atom above another structure of this formula, in space group Pna2_1."]}, "run_times": {"this_property": ["r²SCAN DFPT Γ-point phonons, permittivity and Born charges with their ground state (22 atoms, 60 k-points, further k-points of its own for the field's response): 72 s on 16 vCPUs (AMD EPYC).", "r²SCAN DFPT Raman tensors and χ⁽²⁾ with their ground state (22 atoms, 48 k-points, further k-points of its own for the field's response): 3.2 min on 16 vCPUs (AMD EPYC).", "Together these used 71 vCPU-minutes."]}}